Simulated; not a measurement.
{"series": "Local modes of Y_Hf–H_i in Hf₀.₅Zr₀.₅O₂ in hafnia's polar orthorhombic form, with Hf and Zr in alternate (001) planes, by charge", "what_changes": "the charge", "about": "These values are gathered from the members' own records, and the series may have further members that aren't given here. A pair of members is compared in the methods that have both. The methods disagree on it if two put it in opposite orders, each by more than any stated margin, and it's otherwise too close to tell if one is within that margin. Signs are counted likewise. A percentage is null where the mean size is within the margin. Agreement between methods doesn't show that they're right.", "quantities": [{"quantity": "the harmonic wavenumber of the highest local vibrational mode of the defect's light atoms and their neighbours, in cm⁻¹", "methods_and_checks": ["Plane-wave PAW DFT in VASP, by finite displacements, in cells of 64 to 224 sites. Each method relaxes the defect itself, on one fixed lattice. A mode counts as local only outside the host's phonon bands, so a defect with none may still vibrate faster than one whose mode lies in a gap between them. Another method's value is for the mode that is highest in r²SCAN, though it may not be that method's own highest. It's r²SCAN's value times their ratio, which may be from a smaller cell or fewer k-points. A small v is a vacancy. For modes of H, r²SCAN passed a check against 43 measured lines, mostly stretches, in Si, Ge, III–V and II–VI compounds and oxides. Taking the anharmonic fundamental where one is given, it was 3.3% off on average and 12% at worst, and its changes between defects in one host were 15% off, with the right sign in all 61 that were over 3%. Ten of those stretches have only a harmonic value, which was 5% too high on average. With the same anharmonic shifts, HSE06 was about 4% off (mostly too high), PBEsol 6% (mostly too low) and RPBE 3%."], "members": [{"member": "-2", "note": "In r²SCAN it lies 90% above the host's phonon bands. The light atom with the largest share is H (98%), which is nearest to Zr at 1.99 Å and Hf at 2.09 Å.", "r²SCAN": 1488.0, "HSE06": 1484.0, "PBEsol": 1434.0, "RPBE": 1477.0}, {"member": "0", "note": "In r²SCAN it lies 358% above the host's phonon bands. The light atom with the largest share is H (94%), which is nearest to O at 0.97 Å and Zr at 2.42 Å.", "r²SCAN": 3587.0, "HSE06": 3661.0, "PBEsol": 3373.0, "RPBE": 3495.0}], "agreement": {"margin": 10.0, "all methods": {"on_each_member's_sign": {"agree": 2, "disagree": 0}, "on_each_pair's_order": {"agree": 1, "disagree": 0}}, "HSE06 against r²SCAN": {"on_each_member's_sign": {"agree": 2, "disagree": 0}, "on_each_pair's_order": {"agree": 1, "disagree": 0}, "mean_difference": 35.0, "mean_absolute_difference_as_percent_of_the_mean_size": 1.5, "mean_absolute_difference_in_changes_between_members_as_percent_of_their_mean_size": 3.7}, "PBEsol against r²SCAN": {"on_each_member's_sign": {"agree": 2, "disagree": 0}, "on_each_pair's_order": {"agree": 1, "disagree": 0}, "mean_difference": -134.0, "mean_absolute_difference_as_percent_of_the_mean_size": 5.3, "mean_absolute_difference_in_changes_between_members_as_percent_of_their_mean_size": 7.6}, "RPBE against r²SCAN": {"on_each_member's_sign": {"agree": 2, "disagree": 0}, "on_each_pair's_order": {"agree": 1, "disagree": 0}, "mean_difference": -51.5, "mean_absolute_difference_as_percent_of_the_mean_size": 2.0, "mean_absolute_difference_in_changes_between_members_as_percent_of_their_mean_size": 3.9}}}]}